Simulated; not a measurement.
{"formula": "Lu11Y5O24", "space_group": "C2", "property": "elastic stiffness", "method": {"name": "r²SCAN, from the stresses under strains of about 1% with the atoms relaxed, at 0 K", "program": "dft", "known_error": "In our tests of r²SCAN on semiconductors and insulators without moments, the bulk modulus was typically 6% from the measured one (167 crystals), and the shear modulus 4%, mostly too high (57)."}, "notes": ["The constants are the independent ones, in Voigt's notation, with x along a and y in the plane of a and b.", "The first three moduli are a polycrystal's, as Hill's means of Reuss's and Voigt's bounds, and they give the sound speeds and the Debye temperature. The hydrostatic bulk modulus is a single crystal's, in the limit of zero pressure. The minimum conductivity is Cahill's estimate of what vibrations alone would carry in the same solid fully disordered, at high temperature, and isn't the crystal's.", "An elastically stable crystal can still have unstable vibrations.", "The remaining notes are on the crystal's structure and ground state.", "The gap in r²SCAN is typically 20 to 30% too narrow, by our tests."], "structure": {"cell": {"a": 14.745, "b": 10.435, "c": 10.433, "beta": 134.96}, "sites": [["Lu", "2a", 0, 0, 0], ["Lu", "2a", 0, 0.5003, 0], ["Lu", "2b", 0, 0.4363, 0.5], ["Lu", "4c", 0.0318, 0.219, 0.7824], ["Lu", "4c", 0.0324, 0.7177, 0.2821], ["Lu", "4c", 0.2493, 0.4687, 0.0307], ["Lu", "4c", 0.2495, 0.4681, 0.5318], ["Y", "2b", 0, 0.9371, 0.5], ["Y", "4c", 0.2494, 0.2176, 0.2493], ["Y", "4c", 0.2491, 0.7194, 0.2482], ["O", "4c", 0.1065, 0.3486, 0.0071], ["O", "4c", 0.1066, 0.5877, 0.5071], ["O", "4c", 0.1064, 0.8488, 0.2059], ["O", "4c", 0.1088, 0.0901, 0.7104], ["O", "4c", 0.1187, 0.6183, 0.9756], ["O", "4c", 0.1195, 0.1182, 0.2631], ["O", "4c", 0.1196, 0.3175, 0.4768], ["O", "4c", 0.1208, 0.8172, 0.766], ["O", "4c", 0.1502, 0.0747, 0.0201], ["O", "4c", 0.15, 0.3626, 0.7804], ["O", "4c", 0.151, 0.5749, 0.2811], ["O", "4c", 0.1527, 0.8593, 0.5208]], "relaxed_in": "r²SCAN", "starting_structure": "a guess, made by putting other elements into another crystal's structure, and relaxing or resizing it with learned potentials"}, "values": {"bulk_modulus_GPa": 160, "shear_modulus_GPa": 72.0, "young_modulus_GPa": 188, "poisson_ratio": 0.3, "elastically_stable": true, "elastic_constants_GPa": {"C11": 261, "C12": 119, "C13": 98.6, "C22": 240, "C23": 120, "C33": 261, "C44": 81.5, "C55": 60.5, "C66": 79.8, "C15": -0.2, "C25": 0.0, "C35": 0.0, "C46": -0.1}, "density_g_per_cm3": 8.05, "hydrostatic_bulk_modulus_GPa": 160, "bulk_modulus_bounds_GPa": [160, 160], "shear_modulus_bounds_GPa": [71.2, 72.7], "universal_anisotropy_index": 0.1, "bulk_over_shear_modulus": 2.22, "young_moduli_along_x_y_z_GPa": [194, 161, 194], "linear_compressibilities_along_x_y_z_per_TPa": [2.1, 2.09, 2.08], "longitudinal_sound_speed_km_per_s": 5.63, "transverse_sound_speed_km_per_s": 2.99, "mean_sound_speed_km_per_s": 3.34, "debye_temperature_K": 411, "minimum_lattice_thermal_conductivity_W_per_m_K": 1.1}, "ground_state": {"method": "r²SCAN", "program": "dft", "energy_above_hull_meV_per_atom": 2, "magnetic_order": "none"}, "run_times": {"this_property": ["r²SCAN relaxation in a fixed cell for the elastic constants, 9 runs (40 atoms, 32 k-points): from 28 s (4 steps) to 98 s (5 steps) on 16 vCPUs, summing to 9.6 min."]}}